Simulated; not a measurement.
{"title": "Diffusion of Si through Ta₂N, as an interstitial", "series": ["Guests in Ta₂N, between the sites", "Si in conducting nitrides, between the sites"], "method": "Plane-wave PAW DFT in our DFT code, in a neutral periodic cell of the ideal crystal, of fixed size, at 0 K, with no zero-point energy or spin–orbit coupling. The learned potential PET-OMat-S 1.0 proposed starting structures, and gives none of the values. r²SCAN relaxed them with quicker settings: a 2×2×2 k-mesh, a smearing of 0.2 eV, coarser grids, larger cores for a host's late metals, and plane waves that fade out around 390 eV. r²SCAN's energies are single points at those structures, on a 6×6×6 mesh (interpolated from a coarser one) with that cutoff at 510 eV and a search for lower electronic and magnetic states, and are extrapolated from a smearing of 0.1 eV to none. PBEsol, RPBE and optB86b-vdW gave single points on the coarse mesh, with spin only where r²SCAN has moments and with those structures stretched to each one's own lattice, and take r²SCAN's correction for the mesh. HSE06 did likewise at r²SCAN's lattice, for r²SCAN's lowest form and highest saddle alone, though a hybrid on so coarse a mesh is unreliable in a conductor. Tantalum has 13 valence electrons.", "search": "The potential found 30 forms and tried 99 paths between them. r²SCAN then made 24 relaxations, screened the saddles that could matter by single points, and made 7 climbing-image elastic bands, from bent starts. No saddle's vibrations were calculated. The search lets the guest push out a host atom that stays near, but adds no other defect to the ideal crystal. This is diffusion through the perfect lattice, while in a real film grain boundaries are often much faster.", "definitions": "The migration barrier is the highest saddle of the lowest path found on which the guest can travel without end, over the defect's lowest form. The highest saddle over the guest's own element is the solution energy plus the barrier. The guest comes from diamond-cubic Si. A relaxation volume is by how much the defect would swell the crystal at a fixed shape (which the bulk modulus also assumes), and directions are on the conventional cell's three axes.", "known_errors": "Interstitials' barriers in compounds haven't been checked against measurements. In tests, a final mesh 1.6 times as dense moved 9 barriers by 0.01 eV on average (0.4% of their size, and 0.03 eV at most), and 21 vacancies' formation energies by 0.03 eV on average (1.4% of their size, and 0.13 eV at most). Cells of twice the size moved 14 barriers by 0.09 eV on average (3.0% of their size, and 0.39 eV at most), and 12 vacancies' formation energies by 0.07 eV on average (2.3% of their size, and 0.29 eV at most). VASP in our DFT code's place moved 7 barriers by 0.01 eV on average (0.3% of their size, and 0.02 eV at most), and 4 vacancies' formation energies by 0.01 eV on average (0.3% of their size, and 0.02 eV at most). The search can miss a lower path or form. Of 53 routes that a test searched again, twice as hard and with other potentials, 4 ended with a saddle or a resting form over 0.1 eV lower, and 2 with one that much higher, by up to 23% of the barrier. ", "host": {"name": "Ta₂N", "structure": "ε-Fe₂N type, a hexagonal metal with half its octahedral holes filled", "space_group": "P-31m (162)", "r²SCAN lattice constants, Å": [5.29, 5.29, 4.931], "r²SCAN bulk modulus, GPa": 298, "supercell": "108 sites, at least 11.67 Å from their images", "formation energy, eV per atom": {"r²SCAN": -1.03, "PBEsol": -1.06, "RPBE": -0.78, "optB86b-vdW": -1.03}, "r²SCAN mean Bader charges, e": {"Ta": 0.93, "N": -1.86}, "r²SCAN chemical potentials, in eV from the pure elements'": {"Ta-rich": {"Ta": 0.0, "N": -3.09}, "N-rich": {"Ta": -1.54, "N": 0.0}}}, "values": {"migration barrier, eV": {"r²SCAN": 2.22, "PBEsol": 2.08, "RPBE": 2.02, "optB86b-vdW": 2.01, "HSE06": 2.4}, "solution energy, eV": {"r²SCAN": 4.32, "PBEsol": 4.24, "RPBE": 4.2, "optB86b-vdW": 4.2}, "highest saddle over the guest's own element, eV": {"r²SCAN": 6.54, "PBEsol": 6.32, "RPBE": 6.22, "optB86b-vdW": 6.21}, "directions": "That barrier is for travel within the (0 0 1) plane or any equivalent.", "migration barrier in all three dimensions, eV": {"r²SCAN": 3.02, "PBEsol": 3.03, "RPBE": 2.72, "optB86b-vdW": 2.93}, "with the guest never resting on a host atom's site": {"lowest such form over the lowest of all, eV": {"r²SCAN": 0.41, "PBEsol": 0.31, "RPBE": 0.32, "optB86b-vdW": 0.33}, "migration barrier from that form, eV": {"r²SCAN": 1.81, "PBEsol": 1.77, "RPBE": 1.71, "optB86b-vdW": 1.69}}, "agreement": "r²SCAN, PBEsol, RPBE and optB86b-vdW put the migration barrier from 2.01 to 2.22 eV, a spread of 9% of r²SCAN's value."}, "rates": {"about": "Each is log₁₀ of a rate in s⁻¹, as ν exp(−E/kT) with that functional's energy. ν is 5.7 THz, the frequency in a sine-shaped well of the limiting hop's r²SCAN height, length and mass. That leaves out the entropy and the number of equivalent hops, which can add two or more decades, and an error of 0.1 eV is 0.75 decades at 400 °C.", "one interstitial's passages over the highest saddle": {"100 °C": {"r²SCAN": -17.3, "PBEsol": -15.3, "RPBE": -14.6, "optB86b-vdW": -14.4}, "400 °C": {"r²SCAN": -3.9, "PBEsol": -2.8, "RPBE": -2.4, "optB86b-vdW": -2.3}, "800 °C": {"r²SCAN": 2.3, "PBEsol": 3.0, "RPBE": 3.2, "optB86b-vdW": 3.3}}}, "the lowest form, in r²SCAN": {"form": "The guest is on a site of N, 0.2 Å from its centre. An atom of N (2.7 Å from the guest) lies off the sites, 2.15 Å from an atom of Ta.", "guest's nearest atoms' distances, Å": {"Ta": [2.33, 2.33, 2.33, 2.39, 2.39, 2.39], "N": [2.69]}, "guest's Bader charge, e": -1.07, "guest's Bader volume, Å³": 15.0, "guest's moment, μB": 0.0, "relaxation volume, Å³": 16.7, "atoms around the guest (x y z from it, Å)": "Ta 1.97 -0.17 -1.23; Ta -0.84 1.79 -1.23; Ta -1.13 -1.62 -1.23; Ta 0.83 1.66 1.51; Ta 1.02 -1.55 1.51; Ta -1.85 -0.11 1.50; N 0.00 0.00 2.69; N 2.69 -1.57 0.21; N 0.01 3.12 0.20; N -2.71 -1.55 0.20"}, "the highest saddle, in r²SCAN": {"on a hop in which": "the guest moves 3.05 Å", "guest's nearest atoms' distances, Å": {"Ta": [2.22, 2.22, 2.6, 2.6, 2.6, 2.6], "N": [2.76, 2.76]}, "guest's Bader charge, e": -0.47, "guest's Bader volume, Å³": 13.7, "guest's moment, μB": 0.0, "relaxation volume, Å³": 15.5, "atoms around the guest (x y z from it, Å)": "Ta -0.71 1.22 -1.71; Ta 0.70 -1.22 1.72; Ta 2.17 -0.79 -1.21; Ta -0.40 -2.27 -1.21; Ta 0.40 2.27 1.22; Ta -2.17 0.78 1.22; N -1.38 2.39 -0.01; N 1.38 -2.39 0.01; N -1.35 -0.73 -2.55; N 1.31 0.80 -2.55; N -1.30 -0.80 2.56; N 1.35 0.73 2.56; Ta -3.03 -0.74 -1.24; Ta 2.15 2.26 -1.24; Ta 3.03 0.73 1.24; Ta -2.15 -2.26 1.24"}, "path": {"about": "Energies here are r²SCAN's with the quicker settings, over form A, which is the lowest with the final ones. These hops can be repeated without end, and each round advances the guest by 2.65 Å along [0 1 0] on average.", "forms": {"A": {"energy, eV": 0.0, "form": "The guest is on a site of N, 0.2 Å from its centre. An atom of N (2.7 Å from the guest) lies off the sites, 2.15 Å from an atom of Ta."}, "B": {"energy, eV": 0.48, "form": "The guest lies off the sites, 2.14 Å from the nearest."}}, "hops": [{"from": "B", "to": "B", "in which": "the guest moves 3.05 Å", "top, eV": 2.21}]}, "run_times": ["r²SCAN relaxation of the perfect supercell, in our DFT code (108 atoms): 62 s on 16 vCPUs (AMD EPYC).", "r²SCAN single points at the full cutoff, on the fine mesh with a search for lower electronic states, and on the coarse mesh, in our DFT code, 5 runs (108 to 109 atoms): 356 to 1,188 s each on 32 vCPUs (AMD EPYC, Intel Xeon).", "single points in PBEsol, RPBE, optB86b-vdW, in our DFT code, 2 runs (108 to 109 atoms): 112 to 839 s each on 8 vCPUs (AMD EPYC, Intel Xeon).", "relaxations of a reference crystal or molecule in each functional, in our DFT code, 8 runs (1 to 9 atoms): 5 to 60 s each on 8 vCPUs (AMD EPYC).", "a search for forms and paths with the learned potential PET-OMat-S 1.0, which only proposes structures (109 atoms): 1,487 s on 8 vCPUs (AMD EPYC).", "a stretch of the search for the lowest path, which is many r²SCAN relaxations and elastic bands, in our DFT code, 2 runs (109 atoms): 1,817 to 2,762 s each on 16 vCPUs (AMD EPYC).", "single points in HSE06, in our DFT code (109 atoms): 57 s on one H200."]}